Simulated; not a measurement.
{"series": "The 180° wall on (10-10), the zigzag inversion boundary IDB*, in AlN, with B in place of Al, neutral, at (0.333, 0.667, 0) of the non-polar parent's cell", "what_changes": "the cell's width", "about": "These values are gathered from the members' own records, and the series may have further members that aren't given here. A pair of members is compared in the methods that have both. The methods disagree on it if two put it in opposite orders, each by more than any stated margin, and it's otherwise too close to tell if one is within that margin. Signs are counted likewise. A percentage is null where the mean size is within the margin. Agreement between methods doesn't show that they're right.", "quantities": [{"quantity": "the defect's binding energy to the wall, in eV", "methods_and_checks": ["Plane-wave PAW DFT at 0 K in the DFT code. The structures are r²SCAN+rVV10's, and the other methods are single points on those, scaled to their own lattices. No measured binding energy was found. In cells of 1.5 to 2.25 times the area, those of 54 cases in wurtzites changed on average by 7% of their mean size (one more took another form), three in PbTiO₃ by 27% and nine in HfO₂ by 23%."], "members": [{"member": "one defect to 93 Å²", "r²SCAN+rVV10": 0.158, "r²SCAN": 0.164, "PBEsol": 0.14, "LDA": 0.137, "HSE06": 0.161}, {"member": "one defect to 185 Å²", "r²SCAN+rVV10": 0.166, "r²SCAN": 0.171, "PBEsol": 0.148, "LDA": 0.146, "HSE06": 0.169}], "agreement": {"margin": 0.02, "all methods": {"on_each_member's_sign": {"agree": 2, "disagree": 0}, "on_each_pair's_order": {"agree": 0, "disagree": 0, "too_close_to_tell": 1}}, "r²SCAN against r²SCAN+rVV10": {"on_each_member's_sign": {"agree": 2, "disagree": 0}, "on_each_pair's_order": {"agree": 0, "disagree": 0, "too_close_to_tell": 1}, "mean_difference": 0.0055, "mean_absolute_difference_as_percent_of_the_mean_size": 3.4, "mean_absolute_difference_in_changes_between_members_as_percent_of_their_mean_size": null}, "PBEsol against r²SCAN+rVV10": {"on_each_member's_sign": {"agree": 2, "disagree": 0}, "on_each_pair's_order": {"agree": 0, "disagree": 0, "too_close_to_tell": 1}, "mean_difference": -0.018, "mean_absolute_difference_as_percent_of_the_mean_size": 11.1, "mean_absolute_difference_in_changes_between_members_as_percent_of_their_mean_size": null}, "LDA against r²SCAN+rVV10": {"on_each_member's_sign": {"agree": 2, "disagree": 0}, "on_each_pair's_order": {"agree": 0, "disagree": 0, "too_close_to_tell": 1}, "mean_difference": -0.0205, "mean_absolute_difference_as_percent_of_the_mean_size": 12.7, "mean_absolute_difference_in_changes_between_members_as_percent_of_their_mean_size": null}, "HSE06 against r²SCAN+rVV10": {"on_each_member's_sign": {"agree": 2, "disagree": 0}, "on_each_pair's_order": {"agree": 0, "disagree": 0, "too_close_to_tell": 1}, "mean_difference": 0.003, "mean_absolute_difference_as_percent_of_the_mean_size": 1.9, "mean_absolute_difference_in_changes_between_members_as_percent_of_their_mean_size": null}}}, {"quantity": "the barrier of the step through the defect, as the mean of its two directions, less the clean wall's, in eV", "methods_and_checks": ["Plane-wave PAW DFT at 0 K in the DFT code. The structures are r²SCAN+rVV10's, and the other methods are single points on those, scaled to their own lattices. These barriers are for a periodic cell, and none has been checked against a measurement. In AlN eight defects' effects on one changed by 100% of their mean size, on average, in a cell of twice the area. The wall was held flat, so that all the rows of atoms in one plane reverse together. A wall that moves row by row meets lower barriers."], "members": [{"member": "one defect to 93 Å²", "r²SCAN+rVV10": -0.222, "r²SCAN": -0.231, "PBEsol": -0.191, "LDA": -0.192, "HSE06": -0.216}, {"member": "one defect to 185 Å²", "r²SCAN+rVV10": -0.313, "r²SCAN": -0.327, "PBEsol": -0.275, "LDA": -0.275, "HSE06": -0.317}], "agreement": {"margin": 0.02, "all methods": {"on_each_member's_sign": {"agree": 2, "disagree": 0}, "on_each_pair's_order": {"agree": 1, "disagree": 0}}, "r²SCAN against r²SCAN+rVV10": {"on_each_member's_sign": {"agree": 2, "disagree": 0}, "on_each_pair's_order": {"agree": 1, "disagree": 0}, "mean_difference": -0.0115, "mean_absolute_difference_as_percent_of_the_mean_size": 4.3, "mean_absolute_difference_in_changes_between_members_as_percent_of_their_mean_size": 5.5}, "PBEsol against r²SCAN+rVV10": {"on_each_member's_sign": {"agree": 2, "disagree": 0}, "on_each_pair's_order": {"agree": 1, "disagree": 0}, "mean_difference": 0.0345, "mean_absolute_difference_as_percent_of_the_mean_size": 12.9, "mean_absolute_difference_in_changes_between_members_as_percent_of_their_mean_size": 7.7}, "LDA against r²SCAN+rVV10": {"on_each_member's_sign": {"agree": 2, "disagree": 0}, "on_each_pair's_order": {"agree": 1, "disagree": 0}, "mean_difference": 0.034, "mean_absolute_difference_as_percent_of_the_mean_size": 12.7, "mean_absolute_difference_in_changes_between_members_as_percent_of_their_mean_size": 8.8}, "HSE06 against r²SCAN+rVV10": {"on_each_member's_sign": {"agree": 2, "disagree": 0}, "on_each_pair's_order": {"agree": 1, "disagree": 0}, "mean_difference": 0.001, "mean_absolute_difference_as_percent_of_the_mean_size": 1.9, "mean_absolute_difference_in_changes_between_members_as_percent_of_their_mean_size": 11.0}}}, {"quantity": "the highest climb to pass the defect, in the harder direction, less the clean wall's barrier, in eV", "methods_and_checks": ["Plane-wave PAW DFT at 0 K in the DFT code. The structures are r²SCAN+rVV10's, and the other methods are single points on those, scaled to their own lattices. These barriers are for a periodic cell, and none has been checked against a measurement. In AlN eight defects' effects on one changed by 100% of their mean size, on average, in a cell of twice the area. The wall was held flat, so that all the rows of atoms in one plane reverse together. A wall that moves row by row meets lower barriers."], "members": [{"member": "one defect to 93 Å²", "r²SCAN+rVV10": 0.158, "r²SCAN": 0.164, "PBEsol": 0.14, "LDA": 0.137, "HSE06": 0.161}, {"member": "one defect to 185 Å²", "r²SCAN+rVV10": 0.166, "r²SCAN": 0.171, "PBEsol": 0.148, "LDA": 0.146, "HSE06": 0.169}], "agreement": {"margin": 0.02, "all methods": {"on_each_member's_sign": {"agree": 2, "disagree": 0}, "on_each_pair's_order": {"agree": 0, "disagree": 0, "too_close_to_tell": 1}}, "r²SCAN against r²SCAN+rVV10": {"on_each_member's_sign": {"agree": 2, "disagree": 0}, "on_each_pair's_order": {"agree": 0, "disagree": 0, "too_close_to_tell": 1}, "mean_difference": 0.0055, "mean_absolute_difference_as_percent_of_the_mean_size": 3.4, "mean_absolute_difference_in_changes_between_members_as_percent_of_their_mean_size": null}, "PBEsol against r²SCAN+rVV10": {"on_each_member's_sign": {"agree": 2, "disagree": 0}, "on_each_pair's_order": {"agree": 0, "disagree": 0, "too_close_to_tell": 1}, "mean_difference": -0.018, "mean_absolute_difference_as_percent_of_the_mean_size": 11.1, "mean_absolute_difference_in_changes_between_members_as_percent_of_their_mean_size": null}, "LDA against r²SCAN+rVV10": {"on_each_member's_sign": {"agree": 2, "disagree": 0}, "on_each_pair's_order": {"agree": 0, "disagree": 0, "too_close_to_tell": 1}, "mean_difference": -0.0205, "mean_absolute_difference_as_percent_of_the_mean_size": 12.7, "mean_absolute_difference_in_changes_between_members_as_percent_of_their_mean_size": null}, "HSE06 against r²SCAN+rVV10": {"on_each_member's_sign": {"agree": 2, "disagree": 0}, "on_each_pair's_order": {"agree": 0, "disagree": 0, "too_close_to_tell": 1}, "mean_difference": 0.003, "mean_absolute_difference_as_percent_of_the_mean_size": 1.9, "mean_absolute_difference_in_changes_between_members_as_percent_of_their_mean_size": null}}}]}